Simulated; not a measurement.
{"what": "One F atom of 5 eV hits amorphous SiO₂ with 1.4 free OH per nm², along the normal, as an ion from a plasma would", "aimed_at": "point 1 of an evenly scattered sequence", "series": "Other records change one of the energy, the projectile, the angle, the aim and the surface.", "method": "Born–Oppenheimer dynamics on r²SCAN forces from plane-wave PAW DFT in VASP, at a cutoff of 400 eV, with the PAW files O_GW_new, Si_GW, H_GW and F_GW_new, the Γ point, Gaussian smearing of 0.08 eV and no dipole correction. Our script moved the atoms by velocity Verlet, with a varying time step. The slab was relaxed in r²SCAN, to forces of 0.12 eV/Å, and starts at rest, with no thermal or zero-point motion. The F arrives as a neutral atom with 5 eV far from the surface, and stands for an ion that has been neutralised on its way in. It starts spin-polarised, and the total spin is free to change. The atoms at the slab's back are on weak springs, with friction and a mass of at least 16 daltons, so that they take up the shock as a deep solid would. Atoms over 6.8 Å to the side of the first contact have a weaker friction, which takes up what would have spread sideways, unless the projectile has touched them or they're off their sites. Spin-polarised states are tried as atoms come loose. They're also tried every 70 steps while a bond is broken. If a trial's state is lower, and the atom or group that gains the moment is loose, that gets the difference back as motion, having been pulled back by too high a state. Otherwise the difference is lost. Whatever comes clear of the slab is taken out of the cell, and its energy is corrected for the rest of its way by calculating it and the slab apart. The run ends 60 fs after the last atom had 1 eV or was on its way out, or at a limit of time or steps. It goes on for up to 510 fs after the hardest collision while a halogen, or a projectile heavier than He, is driven in and most of the energy is potential, since it may then rebound. If a bond has changed, an atom other than H is over 2 Å from its place, or the slab has gained or lost an atom, it's then relaxed with its back held, which is a sudden quench.", "surface": "The slab was cut from a glass that the learned potential PET-MAD-S 1.6 quenched from the melt, and that r²SCAN+rVV10 relaxed to zero stress. Its lower part is held, and the cut bonds there are capped with H or OH. That potential chose which silanols to condense, and annealed the top, and r²SCAN+rVV10 then chose among several forms. This is one patch of 1.5 nm² of one glass, whose sites differ from each other and from other patches'. It has strained small rings, and hollows about 5 Å deep. Its two silanols are a vicinal pair, with no hydrogen bond. One top Si is strongly flattened, and may be unusually reactive. For this impact it was repeated sideways, to 2 times the area. The cell is Si₅₈O₁₁₆H₁₆, over 290 Å², and 10.0 Å thick. Here only 38 atoms count as its back, and the rest are free.", "known_errors": "This is one trajectory, and no yield or mean. The first collision changes smoothly with the aim and the energy, but what leaves and what damage stays can change wholly with a shift of a few tenths of an Å, as a real surface's vibrations would bring. The surface is undamaged, where one under a plasma is soon disordered. The electrons stay in their ground state, so an ion's neutralisation energy and any heating of the electrons are left out. Along the part of its path that lies no more than 1 Å outside the slab, Lindhard and Scharff's formula puts the projectile's loss to them at 0.2 eV (5% of its energy), which is only a rough guide for so slow an atom, and ignores the slab's gap, which should lessen it. The usual cells' sizes and frictions were tested with the learned potential NEP89 and a ZBL repulsion, on 780 impacts of Ar at 25 to 75 eV on 13 surfaces, against cells of about 800 to 1,500 atoms, which for the amorphous ones were wider but no deeper. The projectile's fate was the same in 97%, and the energy that it kept differed by a mean 0.4% of the impact's. Where either cell lost an atom off its top, both lost as many in about 70%. The counts of broken bonds differed by 28% of their mean. This sort of impact hasn't been checked against measurements.", "depths": "Depths count down from the host's top, which is the highest atom of its own elements in the slab at rest, outside any loose molecule, and are negative above that. Bonds are judged by distance.", "first_atoms_near_the_line_of_flight_in_r²SCAN": [{"atom": "O", "depth_Å": 0.64, "off_the_line_by_Å": 0.34, "bonded_to": "2 Si", "its_shortest_bond_Å": 1.64, "Bader_charge_e": -1.59}, {"atom": "Si", "depth_Å": 1.21, "off_the_line_by_Å": 1.46, "bonded_to": "4 O", "its_shortest_bond_Å": 1.63, "Bader_charge_e": 3.21}, {"atom": "Si", "depth_Å": 1.16, "off_the_line_by_Å": 1.74, "bonded_to": "4 O", "its_shortest_bond_Å": 1.62, "Bader_charge_e": 3.22}, {"atom": "O", "depth_Å": 2.79, "off_the_line_by_Å": 1.17, "bonded_to": "2 Si", "its_shortest_bond_Å": 1.6, "Bader_charge_e": -1.62}], "outcome_in_r²SCAN": "The F stays, and once relaxed lies 0.3 Å above the host's top, bonded to 1 Si (1.59 Å). Nothing leaves within 236 fs. Once relaxed, atoms of the slab that have moved by over 1 Å: 1 H (it began 0.5 Å beneath the host's top). The furthest move is 2.05 Å. Bonds between its remaining atoms that are broken: none. New ones: none.", "the_trajectory_in_r²SCAN": {"fs": 236, "steps": 166, "the_projectile's_greatest_depth_Å": 0.15, "its_closest_approaches_Å": {"H": 1.9, "O": 1.47, "Si": 1.38}, "greatest_kinetic_energy_of_one_of_the_slab's_atoms_eV": {"O": {"in_the_trajectory": 3.84, "from_a_head-on_collision_of_two_free_atoms": 4.96}, "Si": {"in_the_trajectory": 1.24, "from_a_head-on_collision_of_two_free_atoms": 4.81}, "H": {"in_the_trajectory": 0.39, "from_a_head-on_collision_of_two_free_atoms": 0.96}}, "where_the_energy_is_at_the_end_eV": {"the_motion_of_all_that_left": 0.0, "the_motion_of_all_that_stayed": 2.98, "potential_energy": 0.31, "taken_up_by_friction": 1.61, "lost_by_the_total's_error": 0.1}, "some_steps": {"columns": ["fs", "the projectile's depth, Å", "its kinetic energy, eV", "its nearest atom, Å", "the slab's kinetic energy, eV", "the potential energy, eV"], "rows": [[1.3, -2.21, 5.07, "O 2.87", 0.0, -0.08], [10.0, -1.58, 5.26, "O 2.24", 0.01, -0.27], [18.7, -0.96, 4.34, "O 1.63", 0.1, 0.56], [24.5, -0.65, 1.27, "O 1.47", 1.63, 2.12], [41.7, -0.46, 0.47, "Si 2.13", 2.42, 2.1], [59.7, -0.08, 0.97, "Si 1.40", 2.24, 1.78], [87.7, -0.12, 0.25, "Si 1.94", 3.2, 1.46], [120.3, -0.01, 0.31, "Si 1.83", 2.86, 1.49], [160.6, 0.08, 0.09, "Si 1.69", 3.18, 1.04], [199.6, -0.29, 0.42, "Si 1.69", 2.96, 0.43]]}}, "the_hardest_collision": {"about": "The step with the greatest force on the projectile, before anything had left. Its potential energy counts from the slab at rest and the projectile far away, and is a single point in each method on r²SCAN's structures.", "fs": 24.5, "depth_Å": -0.65, "nearest_atom": "O", "distance_Å": 1.47, "r²SCAN_force_eV_per_Å": 13.2, "the_projectile's_kinetic_energy_eV": 1.27, "potential_energy_eV": {"r²SCAN": 2.11, "r²SCAN+rVV10": 2.06, "PBEsol": 1.6, "RPBE": 2.33}, "the_methods'_spread": "0.73 eV, which is 15% of the impact's energy"}, "afterwards": {"about": "The slab was relaxed in r²SCAN to forces of 0.06 eV/Å, which can leave a few tenths of an eV of strain. The lasting energy is that of this slab over the untouched slab's and the free projectile's. The other methods' are single points on r²SCAN's structures.", "lasting_energy_eV (negative is downhill)": {"r²SCAN": -2.44, "r²SCAN+rVV10": -2.53, "PBEsol": -2.75, "RPBE": -2.18}, "methods_on_its_sign": "they agree", "starting_places_with_no_like_atom_within_1_Å": "1 H", "net_moment_before_and_after_μB": [0.0, 1.0], "the_projectile's_place": "-0.66 -0.97 0.31", "the_furthest_moves_of_over_1_Å": ["H from -0.20 3.49 -0.50 to -1.14 1.67 -0.45"]}, "starting_structure": {"about": "36 atoms at and beneath the first contact, relaxed in r²SCAN. All places are in Cartesian Å, with x and y from the aim, and z from the host's top. The line of flight crosses x = y = 0 at z = 2.08.", "cell": [[11.864, 12.041, 0.0], [-12.232, 12.041, 0.0], [0.0, 0.0, 24.0]], "r²SCAN_gap_on_these_k-points_eV": 5.86, "atoms": ["H 4.17 0.26 0.15", "O 4.64 1.09 0.00", "O -0.26 2.53 -0.36", "H -0.20 3.49 -0.50", "O 0.34 0.05 -0.64", "O 1.33 -2.35 -0.69", "O 2.31 2.00 -0.81", "Si 3.93 2.18 -0.97", "O -1.27 -2.51 -0.99", "O -2.42 -5.01 -1.08", "Si 0.76 1.56 -1.16", "Si 0.03 -1.46 -1.21", "O 2.95 -4.78 -1.60", "O 0.35 -4.40 -1.65", "Si 1.81 -3.58 -1.69", "Si -1.27 -4.01 -1.71", "O 4.24 1.94 -2.58", "O 2.66 -2.59 -2.70", "O -0.20 -1.15 -2.79", "O 0.59 1.72 -2.79", "O -1.62 -4.15 -3.35", "O -1.20 3.53 -3.41", "Si 0.19 2.83 -3.90", "Si -2.58 4.18 -3.97", "O 1.39 3.92 -3.98", "Si 2.94 -1.91 -4.14", "O 4.29 -1.02 -4.16", "O 0.57 -3.23 -4.20", "Si 0.23 -1.64 -4.25", "Si -0.39 -4.51 -4.36", "O -3.61 2.99 -4.38", "O 1.67 -0.95 -4.55", "O -0.95 -1.48 -5.32", "O -0.01 2.28 -5.41", "O -3.10 -0.32 -6.02", "Si -2.17 -1.59 -6.37"]}, "run_times": ["r²SCAN relaxation in VASP, 2 runs (190 atoms): 3,736 to 6,048 s each on 32 vCPUs (Intel Xeon).", "single points of a free atom or molecule in VASP, in several spin states (r²SCAN) (1 atoms): 80 s on 16 vCPUs (AMD EPYC).", "a leg of a r²SCAN trajectory in VASP, 9 runs (191 atoms): 4,687 to 7,899 s each on 32 vCPUs (AMD EPYC, Intel Xeon).", "r²SCAN relaxation in VASP, after an impact, 2 runs (191 atoms): 3,807 to 14,708 s each on 32 vCPUs (AMD EPYC, Intel Xeon).", "single points in VASP (r²SCAN, r²SCAN+rVV10, PBEsol, RPBE), 3 runs (190 to 191 atoms): 674 to 1,275 s each on 32 vCPUs (AMD EPYC).", "single points of a free atom or molecule in VASP, in several spin states (r²SCAN, r²SCAN+rVV10, PBEsol, RPBE) (1 atoms): 267 s on 16 vCPUs (AMD EPYC).", "r²SCAN single point in VASP, with Bader's charges by critic2 (190 atoms): 335 s on 32 vCPUs (AMD EPYC)."]}